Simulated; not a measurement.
{"formula": "Ta7Nb2", "space_group": "P-3m1", "property": "Bader charges", "method": {"name": "r²SCAN, with Bader's analysis of the density", "program": "our DFT code", "known_error": "In our tests on over 100 crystals, our DFT code's and VASP's mean charges of an element differed by 0.01 e in the median, and by about 0.3 e at most, in perchlorates, where our DFT code's match a calculation with all the electrons."}, "notes": ["Sites are numbered by element in the order of the structure's list, and are given only where an element's atoms differ by 0.05 e or more.", "A Bader charge is not an oxidation state: in a salt it's usually smaller, and in an alloy it also counts how the atoms share the space.", "Our own script averages the atoms' charges, and gives any maximum of the density on a bond between two like atoms of a non-metal or metalloid to those atoms.", "Electrons between the atoms, as in an electride, count as an atom's unless the density has a maximum there.", "The values leave out spin–orbit coupling."], "structure": {"cell": {"a": 4.681, "c": 8.559}, "sites": [["Ta", "1a", 0, 0, 0], ["Ta", "2c", 0, 0, 0.3338], ["Ta", "2d", "1/3", "2/3", 0.1137], ["Ta", "2d", "1/3", "2/3", 0.4494], ["Nb", "2d", "1/3", "2/3", 0.781]], "relaxed_in": "r²SCAN", "starting_structure": "a guess, made by putting other elements into another crystal's structure, and relaxing or resizing it with learned potentials"}, "values": {"mean_charges_e": {"Ta": -0.05, "Nb": 0.18}, "charges_of_unlike_sites_e": {"Ta1": -0.1, "Ta2": 0.01, "Ta3": -0.05, "Ta4": -0.08}, "mean_basin_volumes_Å3": {"Ta": 18.4, "Nb": 16.8}}, "ground_state": {"method": "r²SCAN", "program": "our DFT code", "energy_above_hull_meV_per_atom": 9, "magnetic_order": "none"}, "run_times": {"this_property": ["Our DFT code, r²SCAN single point with Bader charges (9 atoms, 648 k-points): 51 s on 4 vCPUs (AMD EPYC)."]}}